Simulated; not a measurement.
{"material": "P-4m2 InGaSb₂(100) [zincblende (110)] on F-43m AlP(110)", "family": "junctions of semiconductors and insulators", "design": {"substrate": "AlP", "film": "InGaSb2", "fit": 1}, "method": "One abrupt interface between two stoichiometric slabs in vacuum, at 0 K, with the film strained to the substrate. Indices are on the axes of each space group's standard setting. Each crystal was relaxed beforehand in r²SCAN+rVV10 in VASP. The learned potential PET-MAD ranked its faces and endings, and with D3 chose the arrangement, and but for magnetic metals and some other magnets set the film's thinning and inner displacements and each slab's far face, which DFT holds as they are. r²SCAN+rVV10 in our DFT code (PAW, 480 eV, dipole correction) relaxed up to 6 Å on each side of the interface, and the same atoms of each slab alone, for up to three pairs of endings. The values are those of the pair with the highest work of separation less the cost of its two cuts, which is the potential's less what the bare slabs gain in DFT. Band edges are those of the unstrained bulk crystals in HSE06, plus any spin–orbit shift from r²SCAN in VASP, lined up by the atoms' potentials in each slab's middle, and followed to the interface along any field there.", "check_against_measurements": {"summary": "The valence offsets were compared with published measurements on 103 pairs, whatever face was measured, and the conduction offsets on 40, many of them derived from measured gaps. They were 0.91 and 0.93 eV off (root mean square). Half of the valence offsets were within 0.38 eV, but 19 missed by over 1 eV, and the worst by 3.9 eV. Sorted afterwards, those with a face that is said to be made neutral by a partly filled plane, or with a warning of a field, did no better than predicting no change, and those with a gap of over 6 eV were about 1.2 eV off. The work and the dipole are unchecked. About a fifth of the library was added after this comparison: most of its magnets, ordered alloys and semimetals, every crystal of over 24 atoms, and those with Pr, Nd or a noble gas.", "properties": {"valence offset": {"bar": "missed, with a mean error in a change of 0.92 eV, against a bar of 0.35 and 1.76 for predicting no change", "least_change_taken_as_resolved": "0.95 eV"}, "conduction offset": {"bar": "missed, with a mean error in a change of 0.70 eV, against a bar of 0.35 and 1.42 for predicting no change", "least_change_taken_as_resolved": "0.95 eV"}}}, "known_limit": "Our DFT code often warns that a k-mesh, which is shifted off Γ, lacks the crystal's symmetry. For 107 bulk crystals with that warning, the HSE06 gaps were within 0.1 eV of VASP's. Its effect on the slabs is untested.", "warnings": ["Under this face, InGaSb₂'s ordered cell has planes with unlike shares of In and Ga, where a random alloy's are alike. So its bare levels and the values belong to this ordering and ending, and needn't be the alloy's.", "InGaSb₂ is a small ordered cell, which stands for a crystal whose mixed atoms are usually disordered. Its gap and band edges may differ from a random one's by a few tenths of an eV.", "Nothing tests how far the two crystals would react in time, or whether this interface could be grown. Other faces, endings or oxygen contents can give very different values."], "caution": "Some of these results are doubtful; see the notes after them.", "substrate": {"formula": "AlP", "space_group": "F-43m", "lattice_lengths_A": [5.464, 5.464, 5.464], "face": "(110)", "cells_in_the_ending": 1, "outer_planes_before_relaxing": "AlP, AlP at 1.9 Å", "on_the_relaxed_bare_face": "each element's outermost atom lies at a depth of 0.0 Å for P and 0.6 Å for Al", "hse06_gap_eV": 2.27, "r2scan_rvv10_gap_without_spin_orbit_coupling_eV": 1.86, "spin_orbit_coupling_included": false, "bare_ionisation_energy_eV": 6.29, "bare_electron_affinity_eV": 4.02}, "film": {"formula": "InGaSb2", "space_group": "P-4m2", "lattice_lengths_A": [4.445, 4.445, 6.388], "face": "(100)", "cells_in_the_ending": 1, "outer_planes_before_relaxing": "GaSb, InSb at 2.2 Å", "on_the_relaxed_bare_face": "each element's outermost atom lies at a depth of 0.0 Å for Sb, 0.9 Å for Ga and 2.4 Å for In", "note": "The lattice lengths are the unstrained crystal's, and the bare levels the strained film's.", "hse06_gap_eV": 0.11, "r2scan_rvv10_gap_without_spin_orbit_coupling_eV": 0.06, "spin_orbit_coupling_included": true, "bare_ionisation_energy_eV": 4.57, "bare_electron_affinity_eV": 4.46}, "fit": "3 cells of InGaSb₂(100) on 4 of AlP(110), with [011] along [1-10], in 84.4 Å² and 140 atoms; the film is strained by +0.4% and −1.2% in the plane and +0.5% along its normal", "values": {"valence_offset_eV": 1.2, "conduction_offset_eV": -0.96, "work_of_separation_J_per_m2": 0.74, "shortest_distance_across_A": 2.33, "interface_dipole_eV": -0.52, "alignment": "straddling (type I), with the lower conduction edge in InGaSb₂ and the higher valence edge in InGaSb₂"}, "standard_errors": {"valence_offset_eV": 0.2, "conduction_offset_eV": 0.2, "interface_dipole_eV": 0.12, "shortest_distance_across_A": 0.12}, "definitions": {"valence_offset_eV": "The film's valence edge less the substrate's.", "conduction_offset_eV": "The film's conduction edge less the substrate's.", "work_of_separation_J_per_m2": "The energy to part the interface into two relaxed slabs, with the film still strained.", "shortest_distance_across_A": "The shortest distance between an atom of the substrate and one of the film.", "interface_dipole_eV": "How far joining raises the film's levels against the substrate's, from where a common vacuum level puts them.", "standard_errors": "Rough allowances for tied endings, a field in a slab, charge in r²SCAN's bands or a semimetal's gap on the k-mesh. They aren't statistical, and leave out the method's own error."}, "search": ["the learned potential PET-MAD, with D3's dispersion, relaxed 32 placings of 2 pairs of endings, and has a work of separation of 0.70 J/m² for this one", "AlP ends, before relaxing and in one cell of its face, in AlP, AlP at 1.9 Å", "InGaSb₂ ends, before relaxing and in one cell of its face, in GaSb, InSb at 2.2 Å", "InGaSb₂'s indices are on its ordered cell's axes, and its (100) is the (110) face of its parent zincblende"], "other_endings": ["in the same DFT with InGaSb₂ ending in InSb, GaSb at 2.2 Å, which ranks 0.01 J/m² behind: valence offset +1.60 eV, conduction offset −0.55 eV, dipole −0.27 eV and work of separation 0.73 J/m², with a bare ionisation energy of 4.42 eV for InGaSb₂ and In–P nearest across (its joined cell's furthest atom, of Al, moved 0.76 Å)", "another pair of endings ties with the first, in this ranking or in the potential's alone, so its values could have come first"], "bonding": "shortest distance across 2.33 Å (Ga–P, the film's atom first); contacts within 1.17 times their covalent radii and 0.7 Å of both atoms' shortest: Ga–P 2.4 per nm² at 2.33–2.38 Å, Ga–Al 1.2 per nm² at 2.50 Å, Sb–P 1.2 per nm² at 2.54 Å, Sb–Al 3.6 per nm² at 2.67–2.84 Å", "structure": {"cell_A": [[7.727, 0.0, 0.0], [0.0, 10.927, 0.0], [0.0, 0.0, 53.76]], "symbols": "Al P Al P Al P Al P Al P Al P Al P Al P Al P Al P Al P Al P Al P Al P Al P Al P Al P Al P Al P Al P Al P Al P Al P Al P Al P Al P Al P Al P Al P Al P Al P Al P Al P Al P Al P Al P Al P Al P Al P Al P In Sb Ga Sb In Sb Ga Sb In Sb Ga Sb In Sb Ga Sb In Sb Ga Sb In Sb Ga Sb In Sb Ga Sb In Sb Ga Sb In Sb Ga Sb In Sb Ga Sb In Sb Ga Sb In Sb Ga Sb In Sb Ga Sb In Sb Ga Sb In Sb Ga Sb", "substrate_atoms": 80, "positions_from_the_learned_potential_A": [[1.93, 2.33, 7.51], [7.72, 1.22, 6.9], [7.73, 0.0, 8.92], [1.93, 4.1, 9.01], [1.93, 2.72, 10.95], [0.0, 1.34, 10.91], [0.0, 0.0, 12.86], [1.93, 4.1, 12.86], [1.93, 2.73, 14.79], [0.0, 1.37, 14.79], [0.0, 0.0, 16.72], [1.93, 4.1, 16.72], [1.93, 2.73, 18.65], [0.0, 1.37, 18.65], [7.72, 0.03, 20.58], [1.93, 4.01, 20.64], [1.97, 2.61, 22.6], [7.66, 1.4, 22.54], [7.44, 10.67, 24.16], [2.03, 4.15, 24.4], [1.93, 7.79, 7.51], [7.72, 6.69, 6.9], [7.73, 5.47, 8.92], [1.93, 9.56, 9.01], [1.93, 8.18, 10.95], [0.0, 6.81, 10.91], [0.0, 5.46, 12.86], [1.93, 9.56, 12.86], [1.93, 8.2, 14.79], [0.0, 6.83, 14.79], [0.0, 5.46, 16.72], [1.93, 9.56, 16.72], [1.93, 8.2, 18.65], [0.0, 6.83, 18.65], [0.04, 5.42, 20.55], [1.93, 9.59, 20.62], [1.91, 8.26, 22.59], [0.05, 6.8, 22.46], [0.07, 5.53, 24.44], [1.91, 9.78, 24.53], [5.79, 2.33, 7.51], [3.86, 1.22, 6.9], [3.86, 0.0, 8.92], [5.79, 4.1, 9.01], [5.8, 2.72, 10.95], [3.86, 1.34, 10.91], [3.86, 0.0, 12.86], [5.8, 4.1, 12.86], [5.8, 2.73, 14.79], [3.86, 1.37, 14.79], [3.86, 0.0, 16.72], [5.8, 4.1, 16.72], [5.8, 2.73, 18.65], [3.86, 1.37, 18.65], [3.88, 0.02, 20.59], [5.79, 4.12, 20.59], [5.78, 2.82, 22.57], [3.94, 1.34, 22.58], [4.13, 10.71, 24.38], [5.83, 4.24, 24.52], [5.79, 7.79, 7.51], [3.86, 6.69, 6.9], [3.86, 5.47, 8.92], [5.79, 9.56, 9.01], [5.8, 8.18, 10.95], [3.86, 6.81, 10.91], [3.86, 5.46, 12.86], [5.8, 9.56, 12.86], [5.8, 8.2, 14.79], [3.86, 6.83, 14.79], [3.86, 5.46, 16.72], [5.8, 9.56, 16.72], [5.8, 8.2, 18.65], [3.86, 6.83, 18.65], [3.82, 5.43, 20.55], [5.81, 9.59, 20.52], [5.81, 8.09, 22.32], [3.81, 6.87, 22.39], [3.91, 5.66, 24.36], [5.78, 9.05, 24.35], [6.45, 6.17, 46.12], [3.96, 7.15, 46.86], [3.0, 6.47, 44.46], [0.51, 7.43, 44.41], [6.82, 6.44, 42.18], [4.15, 7.28, 42.17], [2.96, 6.44, 39.94], [0.47, 7.41, 39.94], [6.82, 6.44, 37.71], [4.15, 7.28, 37.7], [2.96, 6.44, 35.47], [0.47, 7.41, 35.48], [6.82, 6.44, 33.24], [4.15, 7.28, 33.24], [2.99, 6.44, 30.99], [0.53, 7.43, 31.07], [6.83, 6.42, 28.93], [4.23, 7.39, 28.82], [3.17, 6.52, 26.58], [0.53, 6.97, 26.64], [1.3, 2.53, 46.12], [6.54, 3.5, 46.86], [5.58, 2.82, 44.46], [3.08, 3.79, 44.41], [1.67, 2.8, 42.18], [6.73, 3.64, 42.17], [5.53, 2.8, 39.94], [3.05, 3.77, 39.94], [1.67, 2.8, 37.71], [6.73, 3.64, 37.7], [5.53, 2.8, 35.47], [3.05, 3.77, 35.48], [1.67, 2.8, 33.24], [6.73, 3.64, 33.24], [5.44, 2.77, 31.07], [2.95, 3.74, 30.92], [1.37, 2.6, 28.81], [6.55, 3.69, 28.87], [5.35, 3.1, 26.56], [2.82, 3.82, 26.79], [3.87, 9.82, 46.12], [1.39, 10.79, 46.86], [0.43, 10.11, 44.46], [5.66, 0.15, 44.41], [4.24, 10.08, 42.18], [1.58, 10.93, 42.17], [0.38, 10.08, 39.94], [5.62, 0.13, 39.94], [4.24, 10.08, 37.71], [1.58, 10.93, 37.7], [0.38, 10.08, 35.47], [5.62, 0.13, 35.48], [4.24, 10.08, 33.24], [1.58, 10.93, 33.24], [0.42, 10.07, 31.0], [5.66, 0.12, 31.0], [4.48, 10.18, 28.61], [1.7, 10.77, 28.75], [0.73, 9.54, 26.59], [5.77, 0.55, 26.39]], "relaxed_positions_A": [[1.93, 2.33, 7.51], [7.72, 1.22, 6.9], [7.73, 0.0, 8.92], [1.93, 4.1, 9.01], [1.93, 2.72, 10.95], [0.0, 1.34, 10.91], [0.0, 0.0, 12.86], [1.93, 4.1, 12.86], [1.93, 2.73, 14.79], [0.0, 1.37, 14.79], [0.0, 0.0, 16.72], [1.93, 4.1, 16.72], [1.93, 2.73, 18.65], [0.0, 1.37, 18.65], [7.72, 0.04, 20.6], [1.93, 4.0, 20.64], [1.96, 2.62, 22.61], [7.66, 1.39, 22.58], [7.39, 10.69, 24.27], [2.03, 4.17, 24.4], [1.93, 7.79, 7.51], [7.72, 6.69, 6.9], [7.73, 5.47, 8.92], [1.93, 9.56, 9.01], [1.93, 8.18, 10.95], [0.0, 6.81, 10.91], [0.0, 5.46, 12.86], [1.93, 9.56, 12.86], [1.93, 8.2, 14.79], [0.0, 6.83, 14.79], [0.0, 5.46, 16.72], [1.93, 9.56, 16.72], [1.93, 8.2, 18.65], [0.0, 6.83, 18.65], [0.04, 5.42, 20.56], [1.93, 9.6, 20.62], [1.91, 8.27, 22.59], [0.06, 6.81, 22.46], [0.06, 5.53, 24.43], [1.91, 9.81, 24.51], [5.79, 2.33, 7.51], [3.86, 1.22, 6.9], [3.86, 0.0, 8.92], [5.79, 4.1, 9.01], [5.8, 2.72, 10.95], [3.86, 1.34, 10.91], [3.86, 0.0, 12.86], [5.8, 4.1, 12.86], [5.8, 2.73, 14.79], [3.86, 1.37, 14.79], [3.86, 0.0, 16.72], [5.8, 4.1, 16.72], [5.8, 2.73, 18.65], [3.86, 1.37, 18.65], [3.88, 0.02, 20.6], [5.79, 4.11, 20.6], [5.77, 2.82, 22.59], [3.93, 1.34, 22.58], [4.14, 10.73, 24.39], [5.81, 4.26, 24.53], [5.79, 7.79, 7.51], [3.86, 6.69, 6.9], [3.86, 5.47, 8.92], [5.79, 9.56, 9.01], [5.8, 8.18, 10.95], [3.86, 6.81, 10.91], [3.86, 5.46, 12.86], [5.8, 9.56, 12.86], [5.8, 8.2, 14.79], [3.86, 6.83, 14.79], [3.86, 5.46, 16.72], [5.8, 9.56, 16.72], [5.8, 8.2, 18.65], [3.86, 6.83, 18.65], [3.82, 5.42, 20.55], [5.81, 9.59, 20.53], [5.81, 8.1, 22.35], [3.81, 6.88, 22.37], [3.9, 5.7, 24.37], [5.76, 9.04, 24.4], [6.44, 6.17, 46.15], [3.96, 7.15, 46.89], [3.0, 6.47, 44.49], [0.5, 7.43, 44.44], [6.82, 6.44, 42.21], [4.15, 7.28, 42.2], [2.95, 6.44, 39.97], [0.47, 7.41, 39.97], [6.82, 6.44, 37.74], [4.15, 7.28, 37.73], [2.95, 6.44, 35.5], [0.47, 7.41, 35.51], [6.82, 6.44, 33.27], [4.15, 7.28, 33.27], [3.0, 6.46, 31.01], [0.53, 7.43, 31.12], [6.82, 6.44, 29.0], [4.23, 7.42, 28.84], [3.16, 6.5, 26.62], [0.5, 6.91, 26.68], [1.29, 2.53, 46.15], [6.53, 3.5, 46.89], [5.57, 2.82, 44.49], [3.08, 3.79, 44.44], [1.66, 2.8, 42.21], [6.72, 3.64, 42.2], [5.53, 2.8, 39.97], [3.04, 3.77, 39.97], [1.66, 2.8, 37.74], [6.72, 3.64, 37.73], [5.53, 2.8, 35.5], [3.04, 3.77, 35.51], [1.66, 2.8, 33.27], [6.72, 3.64, 33.27], [5.42, 2.77, 31.1], [2.93, 3.74, 30.94], [1.33, 2.62, 28.84], [6.52, 3.71, 28.91], [5.33, 3.16, 26.59], [2.78, 3.81, 26.8], [3.87, 9.82, 46.15], [1.38, 10.79, 46.89], [0.42, 10.11, 44.49], [5.65, 0.15, 44.44], [4.24, 10.08, 42.21], [1.57, 10.93, 42.2], [0.38, 10.08, 39.97], [5.62, 0.13, 39.97], [4.24, 10.08, 37.74], [1.57, 10.93, 37.73], [0.38, 10.08, 35.5], [5.62, 0.13, 35.51], [4.24, 10.08, 33.27], [1.57, 10.93, 33.27], [0.42, 10.06, 31.04], [5.66, 0.12, 31.04], [4.49, 10.23, 28.63], [1.69, 10.78, 28.78], [1.01, 9.4, 26.62], [5.73, 0.63, 26.41]], "largest_force_eV_per_A": 0.011}, "notes_on_the_results": {"warnings": ["r²SCAN inverts InGaSb₂'s bands, at least with spin–orbit coupling, so its shifts are those of its p and s levels at Γ, which were told apart once beforehand. Its edges are less sure for that."]}, "run_times": ["structure search with the learned potential PET-MAD and D3 (140 atoms): 311 s on 16 vCPUs (AMD EPYC).", "r²SCAN+rVV10 potentials and edges of a bulk crystal in our DFT code, 2 runs (2 to 4 atoms): 4 to 12 s each on 16 vCPUs (AMD EPYC).", "HSE06 band edges of a bulk crystal in our DFT code, 2 runs (2 to 4 atoms): 4 to 6 s each on 16 vCPUs (AMD EPYC).", "r²SCAN+rVV10 relaxation of a slab in our DFT code, 5 runs (60 to 140 atoms): 43 to 247 s each on 16 vCPUs (AMD EPYC, Intel Xeon).", "r²SCAN+rVV10 single point of a slab in our DFT code, 5 runs (60 to 140 atoms): 20 to 120 s each on 16 vCPUs (AMD EPYC)."]}